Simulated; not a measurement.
{"material": "Fm-3m LaAs(100) on P-4m2 AlGaAs₂(100) [zincblende (110)]", "family": "junctions of semiconductors and insulators", "design": {"substrate": "AlGaAs2", "film": "LaAs", "fit": 1}, "method": "Our DFT code. r²SCAN+rVV10 with PAW at 480 eV and a dipole correction, on two stoichiometric slabs that meet at one interface, in vacuum. A metal's slab is about 12 Å thick, and another's about 18 to 22 Å, or less in the densest crystals. The learned potential PET-MAD, with D3, thins the strained film, relaxes each slab's far face, and searches the placings of a few stored endings. It moves a magnetic metal, and some other magnets, only as a whole, and those thin as a usual metal does. For up to three pairs of endings, DFT then relaxes up to 6 Å on each side of the interface, with the rest of the film rigid, and the same atoms of each slab alone. The values are those of the pair with the highest work of separation less the cost of its two cuts, which is the potential's less what the bare slabs gain in DFT. Band edges are the unstrained bulk crystals' in HSE06, plus spin–orbit shifts from r²SCAN in VASP where an element is as heavy as Cu (in a magnet, only with Se, Br, Te or I). They are lined up by the atoms' potentials in each slab's middle, and followed to the interface along any field there. Where a metal's carriers enter r²SCAN's own bands, they are read just behind the relaxed atoms. The crystals were relaxed once beforehand in VASP's r²SCAN+rVV10, and PET-MAD ranked their faces.", "check_against_measurements": {"summary": "The valence offsets were compared with published measurements on 103 pairs, whatever face was measured, and the conduction offsets on 40, many of them derived from measured gaps. They were 0.91 and 0.93 eV off (root mean square). Half of the valence offsets were within 0.38 eV, but 19 missed by over 1 eV, and the worst by 3.9 eV. Sorted afterwards, those with a face that is said to be made neutral by a partly filled plane, or with a warning of a field, did no better than predicting no change, and those with a gap of over 6 eV were about 1.2 eV off. The work and the dipole are unchecked. About a fifth of the library was added after this comparison: most of its magnets, ordered alloys and semimetals, every crystal of over 24 atoms, and those with Pr, Nd or a noble gas.", "properties": {"valence offset": {"bar": "missed, with a mean error in a change of 0.92 eV, against a bar of 0.35 and 1.76 for predicting no change", "least_change_taken_as_resolved": "0.95 eV"}, "conduction offset": {"bar": "missed, with a mean error in a change of 0.70 eV, against a bar of 0.35 and 1.42 for predicting no change", "least_change_taken_as_resolved": "0.95 eV"}}}, "known_limit": "Our DFT code often warns that a k-mesh, which is shifted off Γ, lacks the crystal's symmetry. For 107 bulk crystals with that warning, the HSE06 gaps were within 0.1 eV of VASP's. Its effect on the slabs is untested.", "no_result": "LaAs has no gap in HSE06 with spin–orbit coupling.", "run_times": ["r²SCAN+rVV10 potentials and edges of a bulk crystal in our DFT code, 2 runs (2 to 4 atoms): 5 to 7 s each on 16 vCPUs (AMD EPYC, Intel Xeon).", "HSE06 band edges of a bulk crystal in our DFT code, 2 runs (2 to 4 atoms): 5 to 9 s each on 16 vCPUs (AMD EPYC).", "structure search with the learned potential PET-MAD and D3 (216 atoms): 456 s on 16 vCPUs (AMD EPYC)."]}